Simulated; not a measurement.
{"material": "amorphous Si₄₀La₃₃Sc₂₇ oxynitride with 22% N", "family": "silicate, aluminate and oxynitride glasses", "design": {"Al": 0, "Mg": 0, "Sr": 0, "La": 33, "Y": 0, "Sc": 27, "Ta": 0, "Ti": 0, "nitrogen": 22}, "nominal_atomic_percent": {"Si": 15.8, "La": 13.04, "Sc": 10.66, "O": 47.19, "N": 13.31}, "method": "One small cell of this glass, which a learned potential quenched from the melt. r²SCAN in the DFT code relaxed the atoms without spin, in a cell whose volume the potential had set, and HSE06 was run on the result. A gap lies between a cell's highest filled and lowest empty levels at Γ, so tail and defect states count. The formation energy is from the elements' crystals and O₂ and N₂ molecules, with no correction. The quench is many orders of magnitude faster than any real melt's, and the glass has no hydrogen or pores, so a deposited film may be denser or lighter. This composition may crystallise, unmix or lose nitrogen when it is really melted.", "check_against_measurements": "None of these values has been checked against measurements.", "atoms_in_the_cell": {"La": 10, "N": 11, "O": 38, "Sc": 9, "Si": 13}, "shows_crystalline_order": false, "formation_energy_ev_per_atom": -2.962, "r2scan_gap_ev": 3.696, "hse06_gap_ev": 4.701, "relaxation": {"converged": true, "steps": 12, "energy_change_ev": -0.229, "largest_force_left_ev_per_angstrom": 0.051}, "structure_from_the_learned_potential": {"cubic_cell_side_angstrom": 10.36, "positions_angstrom": {"La": [[2.914, 6.785, 8.716], [0.965, 5.659, 1.87], [9.549, 9.926, 5.938], [1.248, 0.451, 8.756], [4.3, 3.262, 7.618], [4.613, 2.091, 4.115], [0.975, 3.837, 6.01], [4.177, 5.584, 4.523], [9.389, 6.691, 8.109], [1.43, 9.673, 2.499]], "N": [[1.355, 8.658, 4.942], [6.484, 7.339, 5.815], [8.067, 2.923, 2.615], [9.629, 4.091, 8.094], [7.456, 2.473, 7.136], [9.404, 7.269, 5.696], [0.195, 3.5, 0.382], [4.337, 5.965, 0.351], [5.33, 7.654, 8.518], [7.161, 0.663, 0.779], [2.007, 1.337, 0.926]], "O": [[6.001, 0.065, 3.074], [6.647, 7.036, 1.513], [3.809, 1.237, 9.205], [8.045, 7.522, 9.876], [9.863, 1.014, 1.432], [5.041, 1.338, 6.565], [4.618, 7.655, 3.552], [4.415, 5.745, 6.929], [1.918, 3.659, 8.38], [3.033, 0.186, 4.088], [9.253, 3.47, 4.986], [1.211, 5.915, 4.354], [0.801, 5.795, 9.605], [6.592, 0.037, 8.25], [2.699, 9.008, 8.803], [2.243, 7.8, 1.649], [8.911, 8.916, 1.413], [5.349, 4.341, 2.457], [0.516, 2.871, 2.958], [9.056, 6.233, 1.774], [7.811, 8.531, 3.902], [7.143, 0.074, 5.68], [9.678, 9.307, 8.319], [5.727, 3.862, 5.231], [1.994, 0.333, 6.588], [9.426, 0.946, 4.027], [2.938, 4.617, 2.407], [4.895, 9.395, 0.736], [8.929, 1.545, 9.221], [7.211, 4.412, 0.278], [3.861, 3.427, 0.176], [7.715, 5.692, 4.205], [6.949, 5.583, 7.764], [10.157, 1.701, 7.001], [4.069, 9.102, 6.075], [3.145, 3.424, 5.532], [4.581, 1.479, 1.546], [1.249, 6.48, 6.851]], "Sc": [[8.19, 2.581, 0.559], [4.552, 9.616, 8.19], [8.116, 9.933, 9.585], [8.18, 0.074, 2.583], [5.739, 8.962, 4.677], [6.306, 6.157, 9.884], [4.38, 7.683, 1.58], [7.487, 4.249, 5.906], [7.35, 4.86, 2.324]], "Si": [[9.342, 2.566, 3.629], [8.999, 2.489, 7.863], [0.625, 2.223, 1.372], [6.623, 1.01, 6.901], [0.753, 7.114, 5.389], [2.636, 9.702, 5.475], [5.798, 6.701, 7.213], [4.171, 4.591, 1.321], [3.504, 1.829, 0.34], [7.918, 7.187, 4.852], [8.202, 7.476, 1.18], [5.681, 0.258, 1.44], [0.578, 4.171, 9.24]]}}, "structure_relaxed_by_dft": {"cubic_cell_side_angstrom": 10.36, "positions_angstrom": {"La": [[2.905, 6.752, 8.729], [0.923, 5.602, 1.897], [9.622, 9.934, 5.911], [1.218, 0.457, 8.777], [4.291, 3.281, 7.592], [4.592, 2.12, 4.086], [0.959, 3.864, 6.004], [4.239, 5.64, 4.528], [9.391, 6.731, 8.154], [1.41, 9.634, 2.473]], "N": [[1.352, 8.604, 4.926], [6.41, 7.323, 5.793], [8.11, 2.933, 2.532], [9.614, 4.086, 8.08], [7.424, 2.508, 7.127], [9.365, 7.237, 5.729], [0.195, 3.416, 0.335], [4.392, 5.994, 0.358], [5.317, 7.676, 8.54], [7.227, 0.523, 0.78], [2.093, 1.349, 0.977]], "O": [[6.018, 0.055, 3.067], [6.692, 7.083, 1.529], [3.807, 1.258, 9.199], [8.089, 7.688, 9.943], [9.954, 0.926, 1.39], [5.029, 1.387, 6.454], [4.604, 7.698, 3.539], [4.427, 5.74, 6.98], [1.924, 3.704, 8.348], [3.044, 0.176, 4.139], [9.231, 3.476, 4.957], [1.143, 5.866, 4.366], [0.791, 5.767, 9.627], [6.519, 0.102, 8.211], [2.682, 8.996, 8.85], [2.227, 7.754, 1.624], [9.156, 8.768, 1.695], [5.351, 4.37, 2.479], [0.515, 2.852, 2.935], [9.026, 6.135, 1.679], [7.752, 8.525, 3.941], [7.143, 0.075, 5.687], [9.658, 9.307, 8.268], [5.759, 3.877, 5.258], [1.865, 0.254, 6.579], [9.414, 0.953, 3.987], [2.961, 4.67, 2.406], [4.829, 9.431, 0.755], [8.89, 1.534, 9.188], [7.178, 4.397, 0.269], [3.863, 3.46, 0.186], [7.688, 5.695, 4.193], [6.976, 5.646, 7.781], [10.136, 1.709, 6.986], [4.031, 9.094, 6.147], [3.159, 3.426, 5.525], [4.72, 1.542, 1.489], [1.234, 6.481, 6.862]], "Sc": [[8.176, 2.598, 0.512], [4.524, 9.578, 8.269], [8.041, 9.967, 9.444], [8.223, 10.353, 2.574], [5.733, 8.99, 4.691], [6.332, 6.212, 9.942], [4.322, 7.707, 1.591], [7.503, 4.278, 5.922], [7.355, 4.866, 2.31]], "Si": [[9.337, 2.573, 3.603], [8.974, 2.497, 7.842], [0.665, 2.176, 1.363], [6.592, 1.051, 6.846], [0.715, 7.078, 5.394], [2.615, 9.666, 5.491], [5.796, 6.715, 7.236], [4.191, 4.626, 1.323], [3.563, 1.851, 0.347], [7.876, 7.176, 4.871], [8.268, 7.489, 1.229], [5.715, 0.232, 1.444], [0.565, 4.159, 9.22]]}}, "run_times": ["a learned potential's quench at 7 K/ps in LAMMPS, 4 melts to a run, 4 runs (400 atoms): 3,316 to 3,660 s each on 4 vCPUs (AMD EPYC).", "a learned potential's quench of 6 small cells in LAMMPS (81 atoms): 197 s on 4 vCPUs (AMD EPYC).", "r²SCAN relaxation, 6 runs (76 to 81 atoms): 55 to 160 s each on 16 vCPUs (Intel Xeon).", "r²SCAN single point, 6 runs (76 to 81 atoms): 11 to 17 s each on 16 vCPUs (Intel Xeon).", "HSE06 single point, 6 runs (76 to 81 atoms): 14 to 54 s each on 16 vCPUs (AMD EPYC, Intel Xeon)."]}